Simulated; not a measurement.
{"material": "I4/mmm K₂HgO₂(101) on Ia-3 Gd₂O₃(110)", "family": "junctions of semiconductors and insulators", "design": {"substrate": "Gd2O3", "film": "K2HgO2", "fit": 1}, "method": "One abrupt interface between two stoichiometric slabs in vacuum, at 0 K, with the film strained to the substrate. Indices are on the axes of each space group's standard setting. Each crystal was relaxed beforehand in r²SCAN+rVV10 in VASP. The learned potential PET-MAD ranked its faces and endings, and with D3 chose the arrangement, and but for magnetic metals and some other magnets set the film's thinning and inner displacements and each slab's far face, which DFT holds as they are. r²SCAN+rVV10 in our DFT code (PAW, 480 eV, dipole correction) relaxed up to 6 Å on each side of the interface, and the same atoms of each slab alone, for up to three pairs of endings. The values are those of the pair with the highest work of separation less the cost of its two cuts, which is the potential's less what the bare slabs gain in DFT. Band edges are those of the unstrained bulk crystals in HSE06, plus any spin–orbit shift from r²SCAN in VASP, lined up by the atoms' potentials in each slab's middle, and followed to the interface along any field there.", "check_against_measurements": {"summary": "The valence offsets were compared with published measurements on 103 pairs, whatever face was measured, and the conduction offsets on 40, many of them derived from measured gaps. They were 0.91 and 0.93 eV off (root mean square). Half of the valence offsets were within 0.38 eV, but 19 missed by over 1 eV, and the worst by 3.9 eV. Sorted afterwards, those with a face that is said to be made neutral by a partly filled plane, or with a warning of a field, did no better than predicting no change, and those with a gap of over 6 eV were about 1.2 eV off. The work and the dipole are unchecked. About a fifth of the library was added after this comparison: most of its magnets, ordered alloys and semimetals, every crystal of over 24 atoms, and those with Pr, Nd or a noble gas.", "properties": {"valence offset": {"bar": "missed, with a mean error in a change of 0.92 eV, against a bar of 0.35 and 1.76 for predicting no change", "least_change_taken_as_resolved": "0.95 eV"}, "conduction offset": {"bar": "missed, with a mean error in a change of 0.70 eV, against a bar of 0.35 and 1.42 for predicting no change", "least_change_taken_as_resolved": "0.95 eV"}}}, "known_limit": "Where our DFT code holds a lanthanide's 4f shell in the core, it uses pslibrary's PAW files with an added f projector. That projector was set by agreement with VASP, so a repeat in VASP isn't wholly independent. Our DFT code often warns that a k-mesh, which is shifted off Γ, lacks the crystal's symmetry. For 107 bulk crystals with that warning, the HSE06 gaps were within 0.1 eV of VASP's. Its effect on the slabs is untested.", "warnings": ["The 4f electrons of Gd are held in the core, as for a trivalent atom, by pslibrary's PAW files with an added f projector that was set by agreement with VASP.", "Only those faces of Gd₂O₃ that have small cells were tried, so it may have one of lower energy.", "Nothing tests how far the two crystals would react in time, or whether this interface could be grown. Other faces, endings or oxygen contents can give very different values."], "caution": "Some of these results are doubtful; see the notes after them.", "substrate": {"formula": "Gd2O3", "space_group": "Ia-3", "lattice_lengths_A": [10.717, 10.717, 10.717], "face": "(110)", "cells_in_the_ending": 1, "outer_planes_before_relaxing": "Gd₃O₃, GdO₃ at 0.4 Å, GdO₃ at 1.9 Å, Gd₃O₂ at 2.2 Å", "on_the_relaxed_bare_face": "each element's outermost atom lies at a depth of 0.0 Å for O and 0.0 Å for Gd", "hse06_gap_eV": 5.39, "r2scan_rvv10_gap_without_spin_orbit_coupling_eV": 4.34, "spin_orbit_coupling_included": true, "bare_ionisation_energy_eV": 5.69, "bare_electron_affinity_eV": 0.29}, "film": {"formula": "K2HgO2", "space_group": "I4/mmm", "lattice_lengths_A": [3.856, 3.856, 13.988], "face": "(101)", "cells_in_the_ending": 1, "outer_planes_before_relaxing": "K, O at 0.7 Å, Hg at 1.2 Å, O at 1.8 Å", "on_the_relaxed_bare_face": "each element's outermost atom lies at a depth of 0.0 Å for K, 0.8 Å for O and 1.1 Å for Hg", "note": "The lattice lengths are the unstrained crystal's, and the bare levels the strained film's.", "hse06_gap_eV": 3.29, "r2scan_rvv10_gap_without_spin_orbit_coupling_eV": 2.36, "spin_orbit_coupling_included": true, "bare_ionisation_energy_eV": 3.97, "bare_electron_affinity_eV": 0.68}, "fit": "6 cells of K₂HgO₂(101) on 2 of Gd₂O₃(110), with [13-1] along [1-1-1], in 162.4 Å² and 350 atoms; the film is strained by +1.7% and −4.9% in the plane and +2.3% along its normal", "values": {"valence_offset_eV": -0.47, "conduction_offset_eV": -2.58, "work_of_separation_J_per_m2": 0.88, "shortest_distance_across_A": 2.31, "interface_dipole_eV": -2.19, "alignment": "staggered (type II), with the lower conduction edge in K₂HgO₂ and the higher valence edge in Gd₂O₃"}, "standard_errors": {"work_of_separation_J_per_m2": 0.01, "valence_offset_eV": 0.16, "conduction_offset_eV": 0.16, "interface_dipole_eV": 0.26, "shortest_distance_across_A": 0.01}, "definitions": {"valence_offset_eV": "The film's valence edge less the substrate's.", "conduction_offset_eV": "The film's conduction edge less the substrate's.", "work_of_separation_J_per_m2": "The energy to part the interface into two relaxed slabs, with the film still strained.", "shortest_distance_across_A": "The shortest distance between an atom of the substrate and one of the film.", "interface_dipole_eV": "How far joining raises the film's levels against the substrate's, from where a common vacuum level puts them.", "standard_errors": "Rough allowances for tied endings, a field in a slab, charge in r²SCAN's bands or a semimetal's gap on the k-mesh. They aren't statistical, and leave out the method's own error."}, "search": ["the learned potential PET-MAD, with D3's dispersion, relaxed 32 placings of 2 pairs of endings, and has a work of separation of 1.01 J/m² for this one", "Gd₂O₃ ends, before relaxing and in one cell of its face, in Gd₃O₃, GdO₃ at 0.4 Å, GdO₃ at 1.9 Å, Gd₃O₂ at 2.2 Å", "K₂HgO₂ ends, before relaxing and in one cell of its face, in K, O at 0.7 Å, Hg at 1.2 Å, O at 1.8 Å", "the potential has no spin, and was given Y in place of Gd"], "other_endings": ["in the same DFT with Gd₂O₃ ending in GdO₃, Gd₃O₂ at 0.4 Å, O at 0.6 Å, Gd₃O₃ at 2.1 Å, which ranks 0.01 J/m² behind: valence offset −0.78 eV, conduction offset −2.89 eV, dipole −2.72 eV and work of separation 0.87 J/m², with a bare ionisation energy of 5.90 eV for Gd₂O₃ and K–O nearest across (its joined cell's furthest atom, of O, moved 2.01 Å; less sure, for a rearranged joined cell)", "another pair of endings ties with the first, in this ranking or in the potential's alone, so its values could have come first"], "bonding": "shortest distance across 2.31 Å (O–Gd, the film's atom first); contacts within 1.17 times their covalent radii and 0.7 Å of both atoms' shortest: O–Gd 4.3 per nm² at 2.31–2.52 Å, K–O 5.5 per nm² at 2.45–2.72 Å, K–Gd 0.6 per nm² at 3.15 Å, Hg–Gd 0.6 per nm² at 3.16 Å", "structure": {"cell_A": [[9.281, 0.0, 0.0], [3.094, 17.5, 0.0], [0.0, 0.0, 50.4]], "symbols": "O Gd O O Gd Gd O O Gd O Gd O O O Gd Gd O O O Gd O Gd O O Gd Gd O O Gd O Gd O O O Gd Gd O O O Gd O Gd O O Gd Gd O O Gd O Gd O O O Gd Gd O O O Gd O Gd O O Gd Gd O O Gd O Gd O O O Gd Gd O O O Gd O Gd O O Gd Gd O O Gd O Gd O O O Gd Gd O O O Gd O Gd O O Gd Gd O O Gd O Gd O O O Gd Gd O O O Gd O Gd O O Gd Gd O O Gd O Gd O O O Gd Gd O O O Gd O Gd O O Gd Gd O O Gd O Gd O O O Gd Gd O O O Gd O Gd O O Gd Gd O O Gd O Gd O O O Gd Gd O O O Gd O Gd O O Gd Gd O O Gd O Gd O O O Gd Gd O O O Gd K O Hg O K K O Hg O K K O Hg O K K O Hg O K K O Hg O K K O Hg O K K O Hg O K K O Hg O K K O Hg O K K O Hg O K K O Hg O K K O Hg O K K O Hg O K K O Hg O K K O Hg O K K O Hg O K K O Hg O K K O Hg O K K O Hg O K K O Hg O K K O Hg O K K O Hg O K K O Hg O K K O Hg O K K O Hg O K K O Hg O K K O Hg O K K O Hg O K K O Hg O K K O Hg O K", "substrate_atoms": 200, "positions_from_the_learned_potential_A": [[0.88, 4.3, 6.91], [4.34, 0.21, 7.11], [3.85, 2.33, 6.98], [6.72, 5.98, 7.14], [1.56, 2.26, 7.28], [4.66, 6.6, 7.3], [2.48, 7.08, 7.19], [8.64, 2.02, 7.48], [8.04, 4.23, 7.45], [2.29, 0.02, 7.51], [1.75, 5.41, 8.6], [5.31, 7.93, 8.82], [5.32, 0.85, 8.89], [4.09, 5.29, 8.88], [4.47, 3.04, 8.98], [7.53, 7.35, 8.89], [6.68, 3.42, 9.12], [2.13, 3.16, 9.18], [8.82, 5.47, 9.13], [7.56, 1.28, 9.22], [8.54, 8.64, 10.53], [4.43, 6.73, 10.65], [2.1, 6.54, 10.61], [8.81, 2.34, 10.79], [7.74, 4.38, 10.87], [4.63, 0.0, 10.88], [6.66, 6.42, 10.93], [4.1, 2.22, 11.1], [1.75, 2.04, 11.09], [6.93, 0.08, 11.18], [7.93, 7.52, 12.47], [6.68, 3.27, 12.54], [4.1, 5.64, 12.55], [8.79, 5.32, 12.63], [1.74, 5.74, 12.7], [7.93, 1.37, 12.7], [2.08, 3.5, 12.78], [10.14, 7.94, 12.86], [0.86, 0.82, 12.87], [4.45, 3.42, 12.94], [3.95, 8.74, 14.28], [7.54, 4.51, 14.36], [6.93, 6.8, 14.37], [3.83, 1.87, 14.5], [4.64, 6.56, 14.6], [1.55, 2.19, 14.6], [8.54, 2.5, 14.69], [2.35, 6.32, 14.82], [1.74, 8.61, 14.84], [5.33, 4.38, 14.92], [7.93, 0.96, 16.26], [2.24, 3.55, 16.33], [8.43, 5.19, 16.34], [1.01, 0.88, 16.42], [7.54, 7.38, 16.49], [4.45, 3.01, 16.49], [9.77, 7.81, 16.57], [5.18, 7.49, 16.65], [5.7, 1.11, 16.66], [1.35, 5.61, 16.73], [5.45, 4.3, 18.07], [1.35, 2.32, 18.15], [8.27, 2.14, 18.16], [2.6, 6.7, 18.29], [4.64, 0.0, 18.39], [7.73, 4.38, 18.39], [3.58, 2.05, 18.48], [7.2, 6.61, 18.61], [4.83, 6.43, 18.63], [10.02, 4.45, 18.71], [4.86, 3.16, 20.01], [9.7, 7.68, 20.07], [1.0, 1.26, 20.05], [5.73, 0.96, 20.12], [7.95, 1.37, 20.25], [1.74, 5.78, 20.19], [5.19, 7.89, 20.26], [7.09, 3.57, 20.41], [3.93, 5.2, 20.34], [7.49, 7.8, 20.51], [0.92, 4.33, 21.71], [4.47, 0.15, 21.82], [3.83, 2.4, 21.8], [6.86, 6.16, 22.02], [1.59, 2.17, 22.13], [4.57, 6.57, 22.1], [2.33, 6.92, 22.1], [8.59, 1.95, 22.34], [7.97, 4.2, 22.42], [2.28, 0.01, 22.35], [1.8, 5.23, 23.48], [5.28, 8.03, 23.58], [5.37, 0.88, 23.67], [4.06, 5.18, 23.69], [4.47, 3.06, 23.93], [7.27, 7.14, 23.92], [6.73, 3.33, 23.96], [2.16, 3.12, 24.01], [9.04, 5.75, 24.02], [7.42, 1.15, 24.1], [7.06, 13.05, 6.91], [10.53, 8.96, 7.11], [10.04, 11.08, 6.98], [3.62, 14.73, 7.14], [7.75, 11.01, 7.28], [10.85, 15.35, 7.3], [8.67, 15.83, 7.19], [5.54, 10.77, 7.48], [4.95, 12.98, 7.45], [8.47, 8.77, 7.51], [7.94, 14.16, 8.6], [11.5, 16.68, 8.82], [2.23, 9.6, 8.89], [10.27, 14.04, 8.88], [10.66, 11.79, 8.98], [4.44, 16.1, 8.89], [3.59, 12.17, 9.12], [8.32, 11.91, 9.18], [5.72, 14.22, 9.13], [4.47, 10.03, 9.22], [5.45, 17.39, 10.53], [10.62, 15.48, 10.65], [8.28, 15.29, 10.61], [5.72, 11.09, 10.79], [4.65, 13.13, 10.87], [10.82, 8.75, 10.88], [3.57, 15.17, 10.93], [10.28, 10.97, 11.1], [7.94, 10.79, 11.09], [3.84, 8.83, 11.18], [4.83, 16.27, 12.47], [3.58, 12.02, 12.54], [10.29, 14.39, 12.55], [5.7, 14.07, 12.63], [7.93, 14.49, 12.7], [4.83, 10.12, 12.7], [8.27, 12.25, 12.78], [7.04, 16.69, 12.86], [7.04, 9.57, 12.87], [10.63, 12.17, 12.94], [10.14, 17.49, 14.28], [4.45, 13.26, 14.36], [3.83, 15.55, 14.37], [10.02, 10.62, 14.5], [10.83, 15.31, 14.6], [7.73, 10.94, 14.6], [5.45, 11.25, 14.69], [8.54, 15.07, 14.82], [7.93, 17.36, 14.84], [11.52, 13.13, 14.92], [4.83, 9.71, 16.26], [8.43, 12.3, 16.33], [5.33, 13.94, 16.34], [7.2, 9.63, 16.42], [4.45, 16.13, 16.49], [10.63, 11.76, 16.49], [6.68, 16.56, 16.57], [11.36, 16.24, 16.65], [2.6, 9.86, 16.66], [7.54, 14.36, 16.73], [2.35, 13.05, 18.07], [7.54, 11.07, 18.15], [5.18, 10.89, 18.16], [8.79, 15.45, 18.29], [10.83, 8.75, 18.39], [4.64, 13.13, 18.39], [9.77, 10.8, 18.48], [4.1, 15.36, 18.61], [11.02, 15.18, 18.63], [6.93, 13.2, 18.71], [11.02, 11.89, 20.05], [6.67, 16.4, 20.03], [7.19, 10.0, 20.11], [2.6, 9.69, 20.2], [4.83, 10.13, 20.27], [7.94, 14.49, 20.27], [11.37, 16.65, 20.27], [3.97, 12.31, 20.39], [10.14, 13.95, 20.37], [4.44, 16.56, 20.42], [7.07, 13.12, 21.85], [10.52, 8.89, 21.91], [9.95, 11.12, 21.86], [3.84, 15.02, 21.95], [7.7, 10.95, 22.2], [10.82, 15.32, 22.13], [8.53, 15.65, 22.18], [5.45, 10.72, 22.36], [4.82, 13.02, 22.41], [8.31, 8.69, 22.63], [7.93, 14.09, 23.77], [11.59, 16.71, 23.73], [2.02, 9.52, 23.91], [10.2, 13.91, 23.65], [10.58, 11.82, 23.99], [4.49, 16.25, 23.8], [3.51, 12.02, 23.84], [8.25, 11.86, 24.19], [5.66, 14.4, 24.12], [4.15, 9.86, 24.02], [4.81, 16.35, 43.49], [2.49, 11.92, 42.7], [3.97, 13.12, 42.34], [5.46, 14.33, 41.91], [9.94, 12.9, 41.01], [4.03, 15.7, 39.8], [11.13, 11.29, 39.06], [3.29, 12.53, 38.53], [4.65, 13.82, 37.94], [9.24, 12.26, 37.27], [3.27, 15.08, 35.98], [10.44, 10.61, 35.31], [2.52, 11.91, 34.73], [3.88, 13.2, 34.14], [5.9, 14.56, 33.47], [11.79, 14.46, 32.18], [4.52, 15.83, 31.51], [11.1, 11.21, 30.98], [3.22, 12.45, 30.39], [5.16, 13.89, 29.73], [10.91, 13.6, 28.64], [3.47, 15.05, 28.04], [10.0, 10.78, 27.09], [11.01, 12.27, 26.32], [4.22, 13.06, 26.06], [8.42, 1.77, 43.49], [9.19, 14.84, 42.7], [10.67, 16.03, 42.34], [12.17, 17.25, 41.91], [7.36, 15.82, 41.01], [7.64, 1.12, 39.8], [8.56, 14.21, 39.06], [9.99, 15.44, 38.53], [11.35, 16.73, 37.94], [6.66, 15.18, 37.27], [6.88, 0.5, 35.98], [7.87, 13.53, 35.31], [9.23, 14.82, 34.73], [10.59, 16.11, 34.14], [3.32, 17.48, 33.47], [9.21, 17.38, 32.18], [8.13, 1.25, 31.51], [8.48, 14.18, 30.96], [9.9, 15.4, 30.35], [11.96, 16.79, 29.89], [8.83, 16.59, 28.33], [7.12, 0.43, 26.3], [7.32, 13.72, 26.97], [8.23, 15.13, 25.95], [10.76, 15.25, 25.77], [5.84, 4.69, 43.49], [3.52, 0.26, 42.7], [5.0, 1.45, 42.34], [6.5, 2.66, 41.91], [1.69, 1.24, 41.01], [5.06, 4.03, 39.8], [5.98, 17.13, 39.06], [4.32, 0.86, 38.53], [5.68, 2.15, 37.94], [0.99, 0.6, 37.27], [4.3, 3.41, 35.98], [5.29, 16.45, 35.31], [3.55, 0.24, 34.73], [4.92, 1.53, 34.14], [6.93, 2.9, 33.47], [3.54, 2.8, 32.18], [5.55, 4.16, 31.51], [5.98, 16.97, 30.83], [4.32, 0.62, 30.06], [6.27, 2.3, 29.8], [2.68, 1.99, 28.51], [4.54, 3.25, 26.33], [4.37, 16.4, 26.95], [1.94, 0.12, 25.58], [4.47, 0.22, 25.88], [3.26, 7.6, 43.49], [0.94, 3.17, 42.7], [2.42, 4.37, 42.34], [3.92, 5.58, 41.91], [8.39, 4.15, 41.01], [2.48, 6.95, 39.8], [9.59, 2.54, 39.06], [1.74, 3.78, 38.53], [3.1, 5.06, 37.94], [7.7, 3.51, 37.27], [1.73, 6.33, 35.98], [8.9, 1.86, 35.31], [0.98, 3.16, 34.73], [2.34, 4.45, 34.14], [4.35, 5.81, 33.47], [10.24, 5.71, 32.18], [2.98, 7.08, 31.51], [9.58, 2.52, 30.94], [1.83, 3.69, 30.47], [3.47, 5.32, 29.57], [8.93, 5.44, 27.86], [2.27, 6.51, 27.26], [8.39, 1.68, 27.14], [9.55, 2.93, 28.07], [2.04, 3.97, 26.4], [9.96, 10.52, 43.49], [7.64, 6.09, 42.7], [9.12, 7.28, 42.34], [10.62, 8.5, 41.91], [5.82, 7.07, 41.01], [9.18, 9.87, 39.8], [7.01, 5.46, 39.06], [8.44, 6.69, 38.53], [9.81, 7.98, 37.94], [5.12, 6.43, 37.27], [8.43, 9.25, 35.98], [6.32, 4.78, 35.31], [7.68, 6.07, 34.73], [9.04, 7.36, 34.14], [1.78, 8.73, 33.47], [7.66, 8.63, 32.18], [9.68, 10.0, 31.51], [6.91, 5.44, 30.86], [8.26, 6.68, 30.17], [10.29, 8.09, 29.62], [6.75, 8.01, 28.3], [8.85, 9.3, 27.67], [5.74, 4.88, 26.21], [6.91, 6.53, 26.13], [9.89, 7.9, 25.56], [7.39, 13.44, 43.49], [5.06, 9.01, 42.7], [6.54, 10.2, 42.34], [8.04, 11.42, 41.91], [3.24, 9.99, 41.01], [6.61, 12.78, 39.8], [4.43, 8.38, 39.06], [5.86, 9.61, 38.53], [7.23, 10.9, 37.94], [2.54, 9.35, 37.27], [5.85, 12.16, 35.98], [3.74, 7.7, 35.31], [5.1, 8.99, 34.73], [6.46, 10.28, 34.14], [8.48, 11.65, 33.47], [5.09, 11.55, 32.18], [7.1, 12.91, 31.51], [4.36, 8.34, 30.94], [5.75, 9.58, 30.31], [7.73, 11.0, 29.72], [4.3, 10.87, 28.5], [6.29, 12.28, 27.83], [3.55, 7.92, 26.71], [4.6, 9.55, 26.22], [6.98, 10.5, 25.99]], "relaxed_positions_A": [[0.88, 4.3, 6.91], [4.34, 0.21, 7.11], [3.85, 2.33, 6.98], [6.72, 5.98, 7.14], [1.56, 2.26, 7.28], [4.66, 6.6, 7.3], [2.48, 7.08, 7.19], [8.64, 2.02, 7.48], [8.04, 4.23, 7.45], [2.29, 0.02, 7.51], [1.75, 5.41, 8.6], [5.31, 7.93, 8.82], [5.32, 0.85, 8.89], [4.09, 5.29, 8.88], [4.47, 3.04, 8.98], [7.53, 7.35, 8.89], [6.68, 3.42, 9.12], [2.13, 3.16, 9.18], [8.82, 5.47, 9.13], [7.56, 1.28, 9.22], [8.54, 8.64, 10.53], [4.43, 6.73, 10.65], [2.1, 6.54, 10.61], [8.81, 2.34, 10.79], [7.74, 4.38, 10.87], [4.63, 0.0, 10.88], [6.66, 6.42, 10.93], [4.1, 2.22, 11.1], [1.75, 2.04, 11.09], [6.93, 0.08, 11.18], [7.93, 7.52, 12.47], [6.68, 3.27, 12.54], [4.1, 5.64, 12.55], [8.79, 5.32, 12.63], [1.74, 5.74, 12.7], [7.93, 1.37, 12.7], [2.08, 3.5, 12.78], [10.14, 7.94, 12.86], [0.86, 0.82, 12.87], [4.45, 3.42, 12.94], [3.95, 8.74, 14.28], [7.54, 4.51, 14.36], [6.93, 6.8, 14.37], [3.83, 1.87, 14.5], [4.64, 6.56, 14.6], [1.55, 2.19, 14.6], [8.54, 2.5, 14.69], [2.35, 6.32, 14.82], [1.74, 8.61, 14.84], [5.33, 4.38, 14.92], [7.93, 0.96, 16.26], [2.24, 3.55, 16.33], [8.43, 5.19, 16.34], [1.01, 0.88, 16.42], [7.54, 7.38, 16.49], [4.45, 3.01, 16.49], [9.77, 7.81, 16.57], [5.18, 7.49, 16.65], [5.7, 1.11, 16.66], [1.35, 5.61, 16.73], [5.45, 4.3, 18.07], [1.35, 2.32, 18.15], [8.27, 2.14, 18.16], [2.6, 6.7, 18.29], [4.64, 0.0, 18.39], [7.73, 4.38, 18.39], [3.58, 2.05, 18.48], [7.2, 6.61, 18.61], [4.83, 6.43, 18.63], [10.02, 4.45, 18.71], [4.86, 3.16, 20.04], [9.71, 7.68, 20.13], [1.02, 1.26, 20.11], [5.73, 0.96, 20.16], [7.95, 1.38, 20.28], [1.73, 5.77, 20.22], [5.19, 7.88, 20.32], [7.08, 3.58, 20.48], [3.91, 5.19, 20.39], [7.49, 7.78, 20.56], [0.9, 4.35, 21.81], [4.5, 0.15, 21.87], [3.86, 2.43, 21.91], [6.88, 6.16, 22.13], [1.59, 2.17, 22.18], [4.57, 6.55, 22.16], [2.34, 6.91, 22.19], [8.58, 1.93, 22.43], [7.96, 4.18, 22.52], [2.31, 0.02, 22.44], [1.8, 5.25, 23.59], [5.28, 8.03, 23.66], [5.41, 0.85, 23.78], [4.09, 5.18, 23.86], [4.46, 3.03, 24.05], [7.26, 7.14, 24.04], [6.75, 3.35, 24.17], [2.14, 3.1, 24.13], [9.04, 5.72, 24.23], [7.46, 1.16, 24.24], [7.06, 13.05, 6.91], [10.53, 8.96, 7.11], [10.04, 11.08, 6.98], [3.62, 14.73, 7.14], [7.75, 11.01, 7.28], [10.85, 15.35, 7.3], [8.67, 15.83, 7.19], [5.54, 10.77, 7.48], [4.95, 12.98, 7.45], [8.47, 8.77, 7.51], [7.94, 14.16, 8.6], [11.5, 16.68, 8.82], [2.23, 9.6, 8.89], [10.27, 14.04, 8.88], [10.66, 11.79, 8.98], [4.44, 16.1, 8.89], [3.59, 12.17, 9.12], [8.32, 11.91, 9.18], [5.72, 14.22, 9.13], [4.47, 10.03, 9.22], [5.45, 17.39, 10.53], [10.62, 15.48, 10.65], [8.28, 15.29, 10.61], [5.72, 11.09, 10.79], [4.65, 13.13, 10.87], [10.82, 8.75, 10.88], [3.57, 15.17, 10.93], [10.28, 10.97, 11.1], [7.94, 10.79, 11.09], [3.84, 8.83, 11.18], [4.83, 16.27, 12.47], [3.58, 12.02, 12.54], [10.29, 14.39, 12.55], [5.7, 14.07, 12.63], [7.93, 14.49, 12.7], [4.83, 10.12, 12.7], [8.27, 12.25, 12.78], [7.04, 16.69, 12.86], [7.04, 9.57, 12.87], [10.63, 12.17, 12.94], [10.14, 17.49, 14.28], [4.45, 13.26, 14.36], [3.83, 15.55, 14.37], [10.02, 10.62, 14.5], [10.83, 15.31, 14.6], [7.73, 10.94, 14.6], [5.45, 11.25, 14.69], [8.54, 15.07, 14.82], [7.93, 17.36, 14.84], [11.52, 13.13, 14.92], [4.83, 9.71, 16.26], [8.43, 12.3, 16.33], [5.33, 13.94, 16.34], [7.2, 9.63, 16.42], [4.45, 16.13, 16.49], [10.63, 11.76, 16.49], [6.68, 16.56, 16.57], [11.36, 16.24, 16.65], [2.6, 9.86, 16.66], [7.54, 14.36, 16.73], [2.35, 13.05, 18.07], [7.54, 11.07, 18.15], [5.18, 10.89, 18.16], [8.79, 15.45, 18.29], [10.83, 8.75, 18.39], [4.64, 13.13, 18.39], [9.77, 10.8, 18.48], [4.1, 15.36, 18.61], [11.02, 15.18, 18.63], [6.93, 13.2, 18.71], [11.02, 11.89, 20.07], [6.69, 16.38, 20.09], [7.22, 10.0, 20.18], [2.6, 9.68, 20.26], [4.84, 10.13, 20.3], [7.94, 14.48, 20.3], [11.37, 16.64, 20.33], [3.96, 12.33, 20.45], [10.14, 13.95, 20.44], [4.45, 16.55, 20.46], [7.07, 13.12, 21.94], [10.53, 8.89, 21.97], [9.97, 11.14, 21.96], [3.86, 15.05, 22.06], [7.7, 10.93, 22.28], [10.83, 15.33, 22.2], [8.53, 15.64, 22.27], [5.43, 10.72, 22.43], [4.82, 13.01, 22.48], [8.33, 8.69, 22.75], [7.94, 14.1, 23.85], [11.61, 16.69, 23.89], [2.03, 9.48, 24.04], [10.22, 13.92, 23.78], [10.59, 11.81, 24.09], [4.51, 16.27, 23.91], [3.54, 12.03, 23.98], [8.25, 11.86, 24.33], [5.67, 14.41, 24.29], [4.17, 9.86, 24.15], [4.77, 16.32, 43.49], [2.45, 11.89, 42.69], [3.93, 13.09, 42.33], [5.43, 14.3, 41.9], [9.91, 12.88, 41.01], [3.99, 15.67, 39.8], [11.1, 11.26, 39.05], [3.25, 12.5, 38.53], [4.61, 13.79, 37.94], [9.21, 12.23, 37.27], [3.24, 15.05, 35.98], [10.41, 10.58, 35.31], [2.49, 11.88, 34.72], [3.85, 13.17, 34.13], [5.87, 14.53, 33.46], [11.75, 14.43, 32.17], [4.49, 15.8, 31.5], [11.06, 11.19, 31.0], [3.17, 12.44, 30.44], [5.15, 13.85, 29.74], [10.85, 13.59, 28.66], [3.47, 15.01, 28.12], [10.0, 10.72, 27.17], [11.09, 12.19, 26.48], [4.23, 13.11, 26.13], [8.38, 1.74, 43.49], [9.15, 14.81, 42.69], [10.64, 16.0, 42.33], [12.13, 17.22, 41.9], [7.33, 15.79, 41.01], [7.6, 1.09, 39.8], [8.52, 14.18, 39.05], [9.96, 15.41, 38.53], [11.32, 16.7, 37.94], [6.63, 15.15, 37.27], [6.85, 0.47, 35.98], [7.83, 13.5, 35.31], [9.19, 14.79, 34.72], [10.55, 16.08, 34.13], [3.29, 17.45, 33.46], [9.18, 17.35, 32.17], [8.1, 1.22, 31.5], [8.44, 14.15, 30.98], [9.87, 15.38, 30.41], [11.91, 16.78, 29.89], [8.8, 16.57, 28.39], [7.13, 0.38, 26.49], [7.32, 13.67, 27.04], [8.26, 15.13, 26.13], [10.78, 15.24, 25.86], [5.8, 4.66, 43.49], [3.48, 0.23, 42.69], [4.96, 1.42, 42.33], [6.46, 2.64, 41.9], [1.66, 1.21, 41.01], [5.02, 4.0, 39.8], [5.94, 17.1, 39.05], [4.28, 0.83, 38.53], [5.65, 2.12, 37.94], [0.96, 0.57, 37.27], [4.27, 3.38, 35.98], [5.25, 16.42, 35.31], [3.52, 0.21, 34.72], [4.88, 1.5, 34.13], [6.9, 2.87, 33.46], [3.5, 2.77, 32.17], [5.52, 4.13, 31.5], [5.93, 16.96, 30.83], [4.27, 0.61, 30.11], [6.18, 2.33, 29.71], [2.66, 1.92, 28.41], [4.47, 3.2, 26.54], [4.36, 16.39, 27.08], [1.95, 0.2, 25.8], [4.48, 0.17, 25.93], [3.23, 7.57, 43.49], [0.91, 3.14, 42.69], [2.39, 4.34, 42.33], [3.88, 5.55, 41.9], [8.36, 4.13, 41.01], [2.45, 6.92, 39.8], [9.55, 2.51, 39.05], [1.71, 3.75, 38.53], [3.07, 5.04, 37.94], [7.66, 3.48, 37.27], [1.69, 6.3, 35.98], [8.86, 1.83, 35.31], [0.94, 3.13, 34.72], [2.3, 4.42, 34.13], [4.32, 5.78, 33.46], [10.21, 5.68, 32.17], [2.94, 7.05, 31.5], [9.55, 2.48, 30.93], [1.8, 3.66, 30.53], [3.44, 5.26, 29.53], [8.82, 5.48, 27.73], [2.22, 6.51, 27.37], [8.36, 1.68, 27.3], [9.49, 2.97, 28.22], [1.97, 4.0, 26.47], [9.93, 10.49, 43.49], [7.61, 6.06, 42.69], [9.09, 7.25, 42.33], [10.59, 8.47, 41.9], [5.78, 7.04, 41.01], [9.15, 9.84, 39.8], [6.97, 5.43, 39.05], [8.41, 6.66, 38.53], [9.77, 7.95, 37.94], [5.08, 6.4, 37.27], [8.39, 9.22, 35.98], [6.28, 4.75, 35.31], [7.64, 6.04, 34.72], [9.01, 7.33, 34.13], [1.74, 8.7, 33.46], [7.63, 8.6, 32.17], [9.64, 9.97, 31.5], [6.87, 5.42, 30.87], [8.2, 6.68, 30.21], [10.27, 8.01, 29.58], [6.66, 8.04, 28.31], [8.82, 9.25, 27.7], [5.65, 4.84, 26.34], [6.8, 6.49, 26.26], [9.92, 7.92, 25.57], [7.35, 13.41, 43.49], [5.03, 8.98, 42.69], [6.51, 10.17, 42.33], [8.01, 11.39, 41.9], [3.2, 9.96, 41.01], [6.57, 12.75, 39.8], [4.4, 8.35, 39.05], [5.83, 9.58, 38.53], [7.19, 10.87, 37.94], [2.51, 9.32, 37.27], [5.82, 12.14, 35.98], [3.71, 7.67, 35.31], [5.07, 8.96, 34.72], [6.43, 10.25, 34.13], [8.44, 11.62, 33.46], [5.05, 11.52, 32.17], [7.07, 12.88, 31.5], [4.31, 8.32, 30.95], [5.68, 9.58, 30.36], [7.7, 10.95, 29.7], [4.21, 10.9, 28.48], [6.28, 12.23, 27.87], [3.53, 7.88, 26.82], [4.66, 9.47, 26.37], [7.0, 10.45, 26.01]], "largest_force_eV_per_A": 0.019}, "notes_on_the_results": {"warnings": ["The joined cell has rearranged, moving an atom of O in K₂HgO₂ by 1.8 Å, and another search could end elsewhere."]}, "run_times": ["structure search with the learned potential PET-MAD and D3 (350 atoms): 1,067 s on 16 vCPUs (Intel Xeon).", "r²SCAN+rVV10 potentials and edges of a bulk crystal in our DFT code (40 atoms): 15 s on 16 vCPUs (AMD EPYC).", "HSE06 band edges of a bulk crystal in our DFT code (40 atoms): 206 s on 60 vCPUs (AMD EPYC).", "r²SCAN+rVV10 potentials and edges of a bulk crystal in our DFT code (5 atoms): 7 s on 16 vCPUs (AMD EPYC).", "HSE06 band edges of a bulk crystal in our DFT code (5 atoms): 10 s on 16 vCPUs (AMD EPYC).", "r²SCAN+rVV10 relaxation of a slab in our DFT code, 4 runs (350 atoms): 4,741 to 6,732 s each on 60 vCPUs (Intel Xeon).", "r²SCAN+rVV10 single point of a slab in our DFT code, 2 runs (350 atoms): 1,343 to 1,876 s each on 60 vCPUs (Intel Xeon).", "r²SCAN+rVV10 relaxation of a slab in our DFT code, 2 runs (200 atoms): 2,621 to 2,779 s each on 16 vCPUs (Intel Xeon).", "r²SCAN+rVV10 single point of a slab in our DFT code, 2 runs (200 atoms): 754 to 826 s each on 16 vCPUs (Intel Xeon).", "r²SCAN+rVV10 relaxation of a slab in our DFT code (150 atoms): 440 s on 16 vCPUs (Intel Xeon).", "r²SCAN+rVV10 single point of a slab in our DFT code (150 atoms): 262 s on 16 vCPUs (Intel Xeon)."]}